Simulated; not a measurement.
{"formula": "La2MoO6", "space_group": "C2/c", "property": "infrared spectrum", "method": {"name": "r²SCAN, from the harmonic vibrations at Γ and the Born charges", "program": "dft", "known_error": "In our tests of r²SCAN on 200 measured infrared and Raman lines of 41 crystals, half of the frequencies were within 1.6% and nine in ten within 7%, soft ones worst, but no intensity was compared with a measurement."}, "notes": ["By symmetry, the optical modes are 26Ag + 28Bg, seen in Raman spectra alone; and 25Au + 26Bu, seen in infrared spectra alone.", "Only a few kinds of bond are examined in naming a mode's motion, so it may also stretch others.", "The lines are at their harmonic, transverse frequencies. Stability away from Γ wasn't calculated. Intensities are areas, averaged over directions and for a mole of the formula as it's written. A relative one has the largest as 100, and is null where symmetry forbids the line. Brackets give the direction of the field that is absorbed. Only the main shares of the kinetic energy are given.", "The remaining notes are on the crystal's structure and ground state.", "The gap in r²SCAN is typically 20 to 30% too narrow, by our tests."], "structure": {"cell": {"a": 17.03, "b": 11.637, "c": 5.641, "beta": 107.99}, "sites": [["La", "4e", 0, 0.1132, 0.25], ["La", "4e", 0, 0.6324, 0.25], ["La", "8f", 0.1722, 0.1166, 0.8853], ["Mo", "8f", 0.1533, 0.3561, 0.4414], ["O", "8f", 0.0753, 0.2402, 0.5894], ["O", "8f", 0.0823, 0.4619, 0.4818], ["O", "8f", 0.0932, 0.0144, 0.0785], ["O", "8f", 0.1075, 0.2784, 0.1528], ["O", "8f", 0.2262, 0.2987, 0.7243], ["O", "8f", 0.2284, 0.4432, 0.3626]], "relaxed_in": "r²SCAN", "starting_structure": "a guess, made by putting other elements into another crystal's structure, and relaxing or resizing it with learned potentials"}, "values": {"infrared_active_lines": 51, "strongest_line_cm-1": 700, "its_intensity_km_per_mol": 1365, "total_intensity_km_per_mol": 9070, "highest_polar_longitudinal_frequency_cm-1": 869, "lines": [{"frequency_cm-1": 74, "symmetry": "Ag", "relative_intensity": null, "raman_active": true, "kinetic_energy": "La 78%"}, {"frequency_cm-1": 80, "symmetry": "Bu (⊥ b)", "relative_intensity": 2, "raman_active": false, "kinetic_energy": "La 61%, Mo 24%, O 16%"}, {"frequency_cm-1": 80, "symmetry": "Bg", "relative_intensity": null, "raman_active": true, "kinetic_energy": "La 84%"}, {"frequency_cm-1": 90, "symmetry": "Bg", "relative_intensity": null, "raman_active": true, "kinetic_energy": "La 54%, O 26%, Mo 20%"}, {"frequency_cm-1": 91, "symmetry": "Au (∥ b)", "relative_intensity": 0, "raman_active": false, "kinetic_energy": "La 81%"}, {"frequency_cm-1": 94, "symmetry": "Bu (⊥ b)", "relative_intensity": 2, "raman_active": false, "kinetic_energy": "La 81%"}, {"frequency_cm-1": 95, "symmetry": "Ag", "relative_intensity": null, "raman_active": true, "kinetic_energy": "La 57%, Mo 25%, O 19%"}, {"frequency_cm-1": 101, "symmetry": "Bu (⊥ b)", "relative_intensity": 0, "raman_active": false, "kinetic_energy": "La 60%, Mo 24%, O 16%"}, {"frequency_cm-1": 101, "symmetry": "Bg", "relative_intensity": null, "raman_active": true, "kinetic_energy": "La 66%, Mo 19%"}, {"frequency_cm-1": 103, "symmetry": "Au (∥ b)", "relative_intensity": 0, "raman_active": false, "kinetic_energy": "La 62%, Mo 25%"}, {"frequency_cm-1": 108, "symmetry": "Ag", "relative_intensity": null, "raman_active": true, "kinetic_energy": "La 43%, Mo 32%, O 25%"}, {"frequency_cm-1": 112, "symmetry": "Bg", "relative_intensity": null, "raman_active": true, "kinetic_energy": "La 75%, Mo 16%"}, {"frequency_cm-1": 115, "symmetry": "Bg", "relative_intensity": null, "raman_active": true, "kinetic_energy": "La 42%, Mo 38%, O 19%"}, {"frequency_cm-1": 118, "symmetry": "Au (∥ b)", "relative_intensity": 0, "raman_active": false, "kinetic_energy": "La 64%, O 18%, Mo 18%"}, {"frequency_cm-1": 125, "symmetry": "Bu (⊥ b)", "relative_intensity": 12, "raman_active": false, "kinetic_energy": "O 42%, La 32%, Mo 26%"}, {"frequency_cm-1": 125, "symmetry": "Bg", "relative_intensity": null, "raman_active": true, "kinetic_energy": "La 93%"}, {"frequency_cm-1": 127, "symmetry": "Ag", "relative_intensity": null, "raman_active": true, "kinetic_energy": "La 64%, Mo 25%"}, {"frequency_cm-1": 131, "symmetry": "Bu (⊥ b)", "relative_intensity": 15, "raman_active": false, "kinetic_energy": "La 71%, O 21%"}, {"frequency_cm-1": 131, "symmetry": "Ag", "relative_intensity": null, "raman_active": true, "kinetic_energy": "La 62%, Mo 20%, O 18%"}, {"frequency_cm-1": 133, "symmetry": "Au (∥ b)", "relative_intensity": 6, "raman_active": false, "kinetic_energy": "Mo 37%, La 33%, O 29%"}, {"frequency_cm-1": 136, "symmetry": "Bg", "relative_intensity": null, "raman_active": true, "kinetic_energy": "La 83%"}, {"frequency_cm-1": 136, "symmetry": "Au (∥ b)", "relative_intensity": 2, "raman_active": false, "kinetic_energy": "La 44%, Mo 35%, O 22%"}, {"frequency_cm-1": 146, "symmetry": "Bu (⊥ b)", "relative_intensity": 20, "raman_active": false, "kinetic_energy": "La 52%, O 30%, Mo 18%"}, {"frequency_cm-1": 148, "symmetry": "Ag", "relative_intensity": null, "raman_active": true, "kinetic_energy": "La 48%, O 40%"}, {"frequency_cm-1": 148, "symmetry": "Au (∥ b)", "relative_intensity": 4, "raman_active": false, "kinetic_energy": "La 47%, O 37%, Mo 16%"}, {"frequency_cm-1": 155, "symmetry": "Ag", "relative_intensity": null, "raman_active": true, "kinetic_energy": "Mo 40%, O 34%, La 26%"}, {"frequency_cm-1": 159, "symmetry": "Bg", "relative_intensity": null, "raman_active": true, "kinetic_energy": "Mo 52%, O 37%"}, {"frequency_cm-1": 165, "symmetry": "Bu (⊥ b)", "relative_intensity": 3, "raman_active": false, "kinetic_energy": "O 75%, La 20%"}, {"frequency_cm-1": 166, "symmetry": "Bg", "relative_intensity": null, "raman_active": true, "kinetic_energy": "La 53%, O 30%, Mo 17%"}, {"frequency_cm-1": 170, "symmetry": "Au (∥ b)", "relative_intensity": 5, "raman_active": false, "kinetic_energy": "La 61%, O 25%"}, {"frequency_cm-1": 177, "symmetry": "Ag", "relative_intensity": null, "raman_active": true, "kinetic_energy": "O 86%"}, {"frequency_cm-1": 178, "symmetry": "Bu (⊥ b)", "relative_intensity": 1, "raman_active": false, "kinetic_energy": "La 40%, O 38%, Mo 22%"}, {"frequency_cm-1": 182, "symmetry": "Bg", "relative_intensity": null, "raman_active": true, "kinetic_energy": "O 67%, La 30%"}, {"frequency_cm-1": 187, "symmetry": "Bu (⊥ b)", "relative_intensity": 5, "raman_active": false, "kinetic_energy": "O 83%"}, {"frequency_cm-1": 193, "symmetry": "Au (∥ b)", "relative_intensity": 11, "raman_active": false, "kinetic_energy": "O 66%, La 22%"}, {"frequency_cm-1": 195, "symmetry": "Ag", "relative_intensity": null, "raman_active": true, "kinetic_energy": "O 80%"}, {"frequency_cm-1": 202, "symmetry": "Ag", "relative_intensity": null, "raman_active": true, "kinetic_energy": "O 49%, La 46%"}, {"frequency_cm-1": 204, "symmetry": "Bu (⊥ b)", "relative_intensity": 2, "raman_active": false, "kinetic_energy": "La 81%"}, {"frequency_cm-1": 205, "symmetry": "Au (∥ b)", "relative_intensity": 0, "raman_active": false, "kinetic_energy": "O 87%"}, {"frequency_cm-1": 207, "symmetry": "Bg", "relative_intensity": null, "raman_active": true, "kinetic_energy": "La 61%, O 20%, Mo 19%"}, {"frequency_cm-1": 212, "symmetry": "Bu (⊥ b)", "relative_intensity": 9, "raman_active": false, "kinetic_energy": "O 55%, La 39%"}, {"frequency_cm-1": 212, "symmetry": "Bg", "relative_intensity": null, "raman_active": true, "kinetic_energy": "O 71%, La 28%"}, {"frequency_cm-1": 223, "symmetry": "Ag", "relative_intensity": null, "raman_active": true, "kinetic_energy": "O 58%, La 31%"}, {"frequency_cm-1": 231, "symmetry": "Au (∥ b)", "relative_intensity": 3, "raman_active": false, "kinetic_energy": "O 95%"}, {"frequency_cm-1": 232, "symmetry": "Bg", "relative_intensity": null, "raman_active": true, "kinetic_energy": "O 94%"}, {"frequency_cm-1": 243, "symmetry": "Bu (⊥ b)", "relative_intensity": 37, "raman_active": false, "kinetic_energy": "O 88%"}, {"frequency_cm-1": 249, "symmetry": "Ag", "relative_intensity": null, "raman_active": true, "kinetic_energy": "O 94%"}, {"frequency_cm-1": 251, "symmetry": "Bg", "relative_intensity": null, "raman_active": true, "kinetic_energy": "O 90%"}, {"frequency_cm-1": 251, "symmetry": "Au (∥ b)", "relative_intensity": 8, "raman_active": false, "kinetic_energy": "O 82%"}, {"frequency_cm-1": 255, "symmetry": "Bu (⊥ b)", "relative_intensity": 26, "raman_active": false, "kinetic_energy": "O 91%"}, {"frequency_cm-1": 269, "symmetry": "Au (∥ b)", "relative_intensity": 11, "raman_active": false, "kinetic_energy": "O 96%"}, {"frequency_cm-1": 272, "symmetry": "Ag", "relative_intensity": null, "raman_active": true, "kinetic_energy": "O 90%"}, {"frequency_cm-1": 284, "symmetry": "Bu (⊥ b)", "relative_intensity": 27, "raman_active": false, "kinetic_energy": "O 91%"}, {"frequency_cm-1": 284, "symmetry": "Au (∥ b)", "relative_intensity": 24, "raman_active": false, "kinetic_energy": "O 93%"}, {"frequency_cm-1": 296, "symmetry": "Ag", "relative_intensity": null, "raman_active": true, "kinetic_energy": "O 94%"}, {"frequency_cm-1": 301, "symmetry": "Bg", "relative_intensity": null, "raman_active": true, "kinetic_energy": "O 98%"}, {"frequency_cm-1": 304, "symmetry": "Ag", "relative_intensity": null, "raman_active": true, "kinetic_energy": "O 93%"}, {"frequency_cm-1": 312, "symmetry": "Au (∥ b)", "relative_intensity": 0, "raman_active": false, "kinetic_energy": "O 98%"}, {"frequency_cm-1": 317, "symmetry": "Bu (⊥ b)", "relative_intensity": 9, "raman_active": false, "kinetic_energy": "O 91%"}, {"frequency_cm-1": 318, "symmetry": "Bg", "relative_intensity": null, "raman_active": true, "kinetic_energy": "O 98%"}, {"frequency_cm-1": 327, "symmetry": "Bu (⊥ b)", "relative_intensity": 0, "raman_active": false, "kinetic_energy": "O 93%"}, {"frequency_cm-1": 334, "symmetry": "Bg", "relative_intensity": null, "raman_active": true, "kinetic_energy": "O 98%"}, {"frequency_cm-1": 342, "symmetry": "Ag", "relative_intensity": null, "raman_active": true, "kinetic_energy": "O 94%"}, {"frequency_cm-1": 347, "symmetry": "Bu (⊥ b)", "relative_intensity": 19, "raman_active": false, "kinetic_energy": "O 88%"}, {"frequency_cm-1": 349, "symmetry": "Bg", "relative_intensity": null, "raman_active": true, "kinetic_energy": "O 88%"}, {"frequency_cm-1": 353, "symmetry": "Au (∥ b)", "relative_intensity": 13, "raman_active": false, "kinetic_energy": "O 93%"}, {"frequency_cm-1": 356, "symmetry": "Ag", "relative_intensity": null, "raman_active": true, "kinetic_energy": "O 87%"}, {"frequency_cm-1": 369, "symmetry": "Bg", "relative_intensity": null, "raman_active": true, "kinetic_energy": "O 89%"}, {"frequency_cm-1": 369, "symmetry": "Bu (⊥ b)", "relative_intensity": 26, "raman_active": false, "kinetic_energy": "O 95%"}, {"frequency_cm-1": 372, "symmetry": "Bu (⊥ b)", "relative_intensity": 4, "raman_active": false, "kinetic_energy": "O 94%"}, {"frequency_cm-1": 377, "symmetry": "Ag", "relative_intensity": null, "raman_active": true, "kinetic_energy": "O 94%"}, {"frequency_cm-1": 381, "symmetry": "Au (∥ b)", "relative_intensity": 10, "raman_active": false, "kinetic_energy": "O 93%"}, {"frequency_cm-1": 402, "symmetry": "Bg", "relative_intensity": null, "raman_active": true, "kinetic_energy": "O 94%"}, {"frequency_cm-1": 409, "symmetry": "Bu (⊥ b)", "relative_intensity": 8, "raman_active": false, "kinetic_energy": "O 95%"}, {"frequency_cm-1": 411, "symmetry": "Bg", "relative_intensity": null, "raman_active": true, "kinetic_energy": "O 95%"}, {"frequency_cm-1": 416, "symmetry": "Au (∥ b)", "relative_intensity": 3, "raman_active": false, "kinetic_energy": "O 93%"}, {"frequency_cm-1": 420, "symmetry": "Ag", "relative_intensity": null, "raman_active": true, "kinetic_energy": "O 96%"}, {"frequency_cm-1": 440, "symmetry": "Bg", "relative_intensity": null, "raman_active": true, "kinetic_energy": "O 98%"}, {"frequency_cm-1": 441, "symmetry": "Ag", "relative_intensity": null, "raman_active": true, "kinetic_energy": "O 96%"}, {"frequency_cm-1": 443, "symmetry": "Bu (⊥ b)", "relative_intensity": 9, "raman_active": false, "kinetic_energy": "O 96%"}, {"frequency_cm-1": 448, "symmetry": "Au (∥ b)", "relative_intensity": 17, "raman_active": false, "kinetic_energy": "O 93%"}, {"frequency_cm-1": 471, "symmetry": "Bg", "relative_intensity": null, "raman_active": true, "kinetic_energy": "O 98%"}, {"frequency_cm-1": 476, "symmetry": "Au (∥ b)", "relative_intensity": 4, "raman_active": false, "kinetic_energy": "O 98%"}, {"frequency_cm-1": 489, "symmetry": "Ag", "relative_intensity": null, "raman_active": true, "kinetic_energy": "O 98%"}, {"frequency_cm-1": 490, "symmetry": "Bu (⊥ b)", "relative_intensity": 27, "raman_active": false, "kinetic_energy": "O 97%"}, {"frequency_cm-1": 521, "symmetry": "Bg", "relative_intensity": null, "raman_active": true, "kinetic_energy": "O 98%"}, {"frequency_cm-1": 529, "symmetry": "Au (∥ b)", "relative_intensity": 4, "raman_active": false, "kinetic_energy": "O 98%"}, {"frequency_cm-1": 535, "symmetry": "Ag", "relative_intensity": null, "raman_active": true, "kinetic_energy": "O 96%"}, {"frequency_cm-1": 547, "symmetry": "Au (∥ b)", "relative_intensity": 0, "raman_active": false, "kinetic_energy": "O 99%"}, {"frequency_cm-1": 693, "symmetry": "Ag", "relative_intensity": null, "raman_active": true, "kinetic_energy": "O 82%, Mo 17%", "motion": "stretches Mo–O"}, {"frequency_cm-1": 694, "symmetry": "Au (∥ b)", "relative_intensity": 39, "raman_active": false, "kinetic_energy": "O 81%, Mo 18%", "motion": "stretches Mo–O"}, {"frequency_cm-1": 700, "symmetry": "Bu (⊥ b)", "relative_intensity": 100, "raman_active": false, "kinetic_energy": "O 78%, Mo 21%", "motion": "stretches Mo–O"}, {"frequency_cm-1": 703, "symmetry": "Bg", "relative_intensity": null, "raman_active": true, "kinetic_energy": "O 79%, Mo 21%", "motion": "stretches Mo–O"}, {"frequency_cm-1": 716, "symmetry": "Bg", "relative_intensity": null, "raman_active": true, "kinetic_energy": "O 85%", "motion": "stretches Mo–O"}, {"frequency_cm-1": 725, "symmetry": "Au (∥ b)", "relative_intensity": 0, "raman_active": false, "kinetic_energy": "O 82%, Mo 18%", "motion": "stretches Mo–O"}, {"frequency_cm-1": 736, "symmetry": "Bu (⊥ b)", "relative_intensity": 43, "raman_active": false, "kinetic_energy": "O 79%, Mo 21%", "motion": "stretches Mo–O"}, {"frequency_cm-1": 740, "symmetry": "Ag", "relative_intensity": null, "raman_active": true, "kinetic_energy": "O 80%, Mo 20%", "motion": "stretches Mo–O"}, {"frequency_cm-1": 751, "symmetry": "Au (∥ b)", "relative_intensity": 23, "raman_active": false, "kinetic_energy": "O 81%, Mo 19%", "motion": "stretches Mo–O"}, {"frequency_cm-1": 764, "symmetry": "Bg", "relative_intensity": null, "raman_active": true, "kinetic_energy": "O 81%, Mo 19%", "motion": "stretches Mo–O"}, {"frequency_cm-1": 773, "symmetry": "Bu (⊥ b)", "relative_intensity": 53, "raman_active": false, "kinetic_energy": "O 84%, Mo 16%", "motion": "stretches Mo–O"}, {"frequency_cm-1": 827, "symmetry": "Ag", "relative_intensity": null, "raman_active": true, "kinetic_energy": "O 87%", "motion": "stretches Mo–O"}, {"frequency_cm-1": 843, "symmetry": "Bu (⊥ b)", "relative_intensity": 4, "raman_active": false, "kinetic_energy": "O 98%", "motion": "stretches Mo–O"}, {"frequency_cm-1": 850, "symmetry": "Au (∥ b)", "relative_intensity": 12, "raman_active": false, "kinetic_energy": "O 97%", "motion": "stretches Mo–O"}, {"frequency_cm-1": 851, "symmetry": "Bg", "relative_intensity": null, "raman_active": true, "kinetic_energy": "O 98%", "motion": "stretches Mo–O"}, {"frequency_cm-1": 853, "symmetry": "Ag", "relative_intensity": null, "raman_active": true, "kinetic_energy": "O 92%", "motion": "stretches Mo–O"}]}, "ground_state": {"method": "r²SCAN", "program": "dft", "energy_above_hull_meV_per_atom": 0, "magnetic_order": "none"}, "notes_on_the_results": {"notes": ["The Born charges, as means over directions and each element's atoms, are 4.40 for La, 5.29 for Mo and −2.35 for O. A line's dipole needn't follow from the mean Born charges, since their principal values run from −4.17 to −0.82 for O."]}, "run_times": {"this_property": ["r²SCAN DFPT Γ-point phonons, permittivity and Born charges with their ground state (36 atoms, 36 k-points, further k-points of its own for the field's response): 5.5 min on 16 vCPUs (Intel Xeon)."]}}